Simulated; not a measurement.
{"material": "amorphous Si₆₇C₃₃ at 2.203 g/cm³", "nominal_atomic_percent": {"C": 33.0, "Si": 67.0}, "how_its_cells_were_made": "Learned potentials (NEPs) cooled 6 melts of about 100 atoms (starting temperature 2800 to 3400 K) at 6.1 to 29 K/ps, at the stated density. Of several coolings of each, the amorphous one of lowest energy was annealed by the learned potential PET-MAD. The amorphous ones were 2 from the NEP fitted to PBEsol. VASP, in r²SCAN+rVV10 without spin, then relaxed each glass's atoms at 0 K. Springs hindered gas molecules from forming while it was hot. The density is an input. So fast a quench leaves far more dangling bonds than a real film has, and the composition may really crystallise or unmix.", "no_result": "Its thermal conductivity was to be calculated by the theory of Allen and Feldman, in r²SCAN+rVV10 by our DFT code. Our mean needs 3 amorphous cells with a value, and it had 1.", "notes_on_the_results": {"remarks": ["4 of the 6 melts ended with crystallites or stacked layers, and are left out.", "At this density 1 of the 6 melts ended with a large hole, or with no network that runs through the cell in all three directions, and is left out.", "The cells that count have small voids, as 4% of their volume lies over 2.5 Å from any atom."]}, "run_times": ["r²SCAN+rVV10 relaxation, perturbation theory with a field and Allen–Feldman sums in our DFT code (100 atoms): 979 s on 16 vCPUs (AMD EPYC)."]}